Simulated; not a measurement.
{"series": "On bare rutile TiO₂(110), a reagent hands one F to one Ti atom, while the rest of it bonds to an O atom", "what_changes": "the reagent", "about": "These values are gathered from the members' own records, and the series may have further members that aren't given here. A pair of members is compared in the methods that have both. The methods disagree on it if two put it in opposite orders, each by more than any stated margin, and it's otherwise too close to tell if one is within that margin. Signs are counted likewise. A percentage is null where the mean size is within the margin. Agreement between methods doesn't show that they're right.", "quantities": [{"quantity": "the barrier from the lowest earlier minimum on the surface to the saddle, in eV", "methods_and_checks": ["A model of a step in thermal atomic layer etching. Materials and reagents are varied systematically, so this pair needn't be a known or workable etch. A star marks what is bound to the surface. Each gas is the one written molecule, though some would condense or form dimers, as those of Al and Ga do strongly. Plane-wave PAW DFT on slabs in the DFT code, with no zero-point terms. A learned potential proposed the structures, r²SCAN+rVV10 converged them, and any other method is a single point on those. This sort of step hasn't been checked against measurements on surfaces. RPBE has no dispersion term, so can put a state that dispersion binds, as it does a large adsorbed molecule, far too high. The methods' agreement is therefore also counted without it. A search with twice the effort and another seed led DFT to a highest saddle or a product over 0.1 eV lower in 8 of 28 repeated cases (by up to 1.19 eV), and to another sort of outcome in 3. On bare oxides alone, it found a lower one in 4 of 7. Products in which the halogen has also taken the site of one of the surface's O weren't sought, so the series leave out the few that turned up. "], "members": [{"member": "BF₃", "note": "O* + BF₃ → O–BF₂* + F*. B goes to a bridging O that isn't bonded to that Ti atom. A path with no barrier was found."}, {"member": "COF₂", "note": "O* + COF₂ → O–COF* + F*. C goes to a bridging O that isn't bonded to that Ti atom. Its own record lists a doubt.", "r²SCAN+rVV10": 0.87, "HSE06-D3(BJ)": 1.0, "rev-vdW-DF2": 0.82, "RPBE": 0.93, "ωB97M-V": 0.97}, {"member": "MoF₆", "note": "O* + MoF₆ → O–MoF₅* + F*. Mo goes to a bridging O that isn't bonded to that Ti atom. Another pose relaxed to a reacted state, so there may be an easier way. The gap all but closes on the way. Its own record lists a doubt.", "r²SCAN+rVV10": 0.43, "HSE06-D3(BJ)": 0.39, "rev-vdW-DF2": 0.47, "RPBE": 0.41}, {"member": "NbF₅", "note": "O* + NbF₅ → O–NbF₄* + F*. Nb goes to a bridging O that isn't bonded to that Ti atom. The Nb–O bond is already made at the path's start, and its forming may have a barrier. Its own record lists a doubt.", "r²SCAN+rVV10": 0.04, "HSE06-D3(BJ)": 0.01, "rev-vdW-DF2": 0.0, "RPBE": -0.06, "ωB97M-V": 0.01}, {"member": "SF₄", "note": "O* + SF₄ → O–SF₃* + F*. S goes to a bridging O that isn't bonded to that Ti atom. A path with no barrier was found."}, {"member": "SiF₄", "note": "O* + SiF₄ → O–SiF₃* + F*. Si goes to a bridging O that isn't bonded to that Ti atom. Its own record lists a doubt.", "r²SCAN+rVV10": 0.38, "HSE06-D3(BJ)": 0.36, "rev-vdW-DF2": 0.41, "RPBE": 0.57, "ωB97M-V": 0.37}, {"member": "TiF₄", "note": "No reliable value was found."}], "agreement": {"margin": 0.03, "all methods but RPBE": {"on_each_member's_sign": {"agree": 3, "disagree": 0, "too_close_to_tell": 1}, "on_each_pair's_order": {"agree": 5, "disagree": 0, "too_close_to_tell": 1}}, "all methods": {"on_each_member's_sign": {"agree": 3, "disagree": 1}, "on_each_pair's_order": {"agree": 5, "disagree": 1}}, "HSE06-D3(BJ) against r²SCAN+rVV10": {"on_each_member's_sign": {"agree": 3, "disagree": 0, "too_close_to_tell": 1}, "on_each_pair's_order": {"agree": 5, "disagree": 0, "too_close_to_tell": 1}, "mean_difference": 0.01, "mean_absolute_difference_as_percent_of_the_mean_size": 12.8, "mean_absolute_difference_in_changes_between_members_as_percent_of_their_mean_size": 20.5}, "rev-vdW-DF2 against r²SCAN+rVV10": {"on_each_member's_sign": {"agree": 3, "disagree": 0, "too_close_to_tell": 1}, "on_each_pair's_order": {"agree": 6, "disagree": 0}, "mean_difference": -0.005, "mean_absolute_difference_as_percent_of_the_mean_size": 9.3, "mean_absolute_difference_in_changes_between_members_as_percent_of_their_mean_size": 13.4}, "ωB97M-V against r²SCAN+rVV10": {"on_each_member's_sign": {"agree": 2, "disagree": 0, "too_close_to_tell": 1}, "on_each_pair's_order": {"agree": 3, "disagree": 0}, "mean_difference": 0.02, "mean_absolute_difference_as_percent_of_the_mean_size": 10.9, "mean_absolute_difference_in_changes_between_members_as_percent_of_their_mean_size": 15.7}, "RPBE against r²SCAN+rVV10": {"on_each_member's_sign": {"agree": 3, "disagree": 1}, "on_each_pair's_order": {"agree": 5, "disagree": 1}, "mean_difference": 0.0325, "mean_absolute_difference_as_percent_of_the_mean_size": 21.5, "mean_absolute_difference_in_changes_between_members_as_percent_of_their_mean_size": 37.4}}}, {"quantity": "the largest rise on the whole way from the reactants to the products, any desorption included, in eV", "methods_and_checks": ["A model of a step in thermal atomic layer etching. Materials and reagents are varied systematically, so this pair needn't be a known or workable etch. A star marks what is bound to the surface. Each gas is the one written molecule, though some would condense or form dimers, as those of Al and Ga do strongly. Plane-wave PAW DFT on slabs in the DFT code, with no zero-point terms. A learned potential proposed the structures, r²SCAN+rVV10 converged them, and any other method is a single point on those. This sort of step hasn't been checked against measurements on surfaces. RPBE has no dispersion term, so can put a state that dispersion binds, as it does a large adsorbed molecule, far too high. The methods' agreement is therefore also counted without it. A search with twice the effort and another seed led DFT to a highest saddle or a product over 0.1 eV lower in 8 of 28 repeated cases (by up to 1.19 eV), and to another sort of outcome in 3. On bare oxides alone, it found a lower one in 4 of 7. Products in which the halogen has also taken the site of one of the surface's O weren't sought, so the series leave out the few that turned up. "], "members": [{"member": "BF₃", "note": "O* + BF₃ → O–BF₂* + F*. B goes to a bridging O that isn't bonded to that Ti atom. A path with no barrier was found. The rise from the adsorbed complex is unknown."}, {"member": "COF₂", "note": "O* + COF₂ → O–COF* + F*. C goes to a bridging O that isn't bonded to that Ti atom. Its own record lists a doubt.", "r²SCAN+rVV10": 0.87, "HSE06-D3(BJ)": 1.0, "rev-vdW-DF2": 0.82, "RPBE": 0.93, "ωB97M-V": 0.97}, {"member": "MoF₆", "note": "O* + MoF₆ → O–MoF₅* + F*. Mo goes to a bridging O that isn't bonded to that Ti atom. Another pose relaxed to a reacted state, so there may be an easier way. The gap all but closes on the way. Its own record lists a doubt.", "r²SCAN+rVV10": 0.43, "HSE06-D3(BJ)": 0.39, "rev-vdW-DF2": 0.47, "RPBE": 0.75}, {"member": "NbF₅", "note": "O* + NbF₅ → O–NbF₄* + F*. Nb goes to a bridging O that isn't bonded to that Ti atom. The Nb–O bond is already made at the path's start, and its forming may have a barrier. Its own record lists a doubt.", "r²SCAN+rVV10": 0.04, "HSE06-D3(BJ)": 0.01, "rev-vdW-DF2": 0.0, "RPBE": 0.04, "ωB97M-V": 0.01}, {"member": "SF₄", "note": "O* + SF₄ → O–SF₃* + F*. S goes to a bridging O that isn't bonded to that Ti atom. A path with no barrier was found. The rise from the adsorbed complex is unknown."}, {"member": "SiF₄", "note": "O* + SiF₄ → O–SiF₃* + F*. Si goes to a bridging O that isn't bonded to that Ti atom. Its own record lists a doubt.", "r²SCAN+rVV10": 0.38, "HSE06-D3(BJ)": 0.36, "rev-vdW-DF2": 0.41, "RPBE": 0.83, "ωB97M-V": 0.37}, {"member": "TiF₄", "note": "No reliable value was found."}], "agreement": {"margin": 0.03, "all methods but RPBE": {"on_each_member's_sign": {"agree": 3, "disagree": 0, "too_close_to_tell": 1}, "on_each_pair's_order": {"agree": 5, "disagree": 0, "too_close_to_tell": 1}}, "all methods": {"on_each_member's_sign": {"agree": 3, "disagree": 0, "too_close_to_tell": 1}, "on_each_pair's_order": {"agree": 5, "disagree": 1}}, "HSE06-D3(BJ) against r²SCAN+rVV10": {"on_each_member's_sign": {"agree": 3, "disagree": 0, "too_close_to_tell": 1}, "on_each_pair's_order": {"agree": 5, "disagree": 0, "too_close_to_tell": 1}, "mean_difference": 0.01, "mean_absolute_difference_as_percent_of_the_mean_size": 12.8, "mean_absolute_difference_in_changes_between_members_as_percent_of_their_mean_size": 20.5}, "rev-vdW-DF2 against r²SCAN+rVV10": {"on_each_member's_sign": {"agree": 3, "disagree": 0, "too_close_to_tell": 1}, "on_each_pair's_order": {"agree": 6, "disagree": 0}, "mean_difference": -0.005, "mean_absolute_difference_as_percent_of_the_mean_size": 9.3, "mean_absolute_difference_in_changes_between_members_as_percent_of_their_mean_size": 13.4}, "ωB97M-V against r²SCAN+rVV10": {"on_each_member's_sign": {"agree": 2, "disagree": 0, "too_close_to_tell": 1}, "on_each_pair's_order": {"agree": 3, "disagree": 0}, "mean_difference": 0.02, "mean_absolute_difference_as_percent_of_the_mean_size": 10.9, "mean_absolute_difference_in_changes_between_members_as_percent_of_their_mean_size": 15.7}, "RPBE against r²SCAN+rVV10": {"on_each_member's_sign": {"agree": 4, "disagree": 0}, "on_each_pair's_order": {"agree": 5, "disagree": 1}, "mean_difference": 0.208, "mean_absolute_difference_as_percent_of_the_mean_size": 48.3, "mean_absolute_difference_in_changes_between_members_as_percent_of_their_mean_size": 63.4}}}, {"quantity": "the saddle's energy from the gas, in eV", "methods_and_checks": ["A model of a step in thermal atomic layer etching. Materials and reagents are varied systematically, so this pair needn't be a known or workable etch. A star marks what is bound to the surface. Each gas is the one written molecule, though some would condense or form dimers, as those of Al and Ga do strongly. Plane-wave PAW DFT on slabs in the DFT code, with no zero-point terms. A learned potential proposed the structures, r²SCAN+rVV10 converged them, and any other method is a single point on those. This sort of step hasn't been checked against measurements on surfaces. RPBE has no dispersion term, so can put a state that dispersion binds, as it does a large adsorbed molecule, far too high. The methods' agreement is therefore also counted without it. A search with twice the effort and another seed led DFT to a highest saddle or a product over 0.1 eV lower in 8 of 28 repeated cases (by up to 1.19 eV), and to another sort of outcome in 3. On bare oxides alone, it found a lower one in 4 of 7. Products in which the halogen has also taken the site of one of the surface's O weren't sought, so the series leave out the few that turned up. "], "members": [{"member": "BF₃", "note": "O* + BF₃ → O–BF₂* + F*. B goes to a bridging O that isn't bonded to that Ti atom. A path with no barrier was found."}, {"member": "COF₂", "note": "O* + COF₂ → O–COF* + F*. C goes to a bridging O that isn't bonded to that Ti atom. Its own record lists a doubt.", "r²SCAN+rVV10": -0.4, "HSE06-D3(BJ)": -0.22, "rev-vdW-DF2": -0.15, "RPBE": 0.93, "ωB97M-V": -0.31}, {"member": "MoF₆", "note": "O* + MoF₆ → O–MoF₅* + F*. Mo goes to a bridging O that isn't bonded to that Ti atom. Another pose relaxed to a reacted state, so there may be an easier way. The gap all but closes on the way. Its own record lists a doubt.", "r²SCAN+rVV10": -0.4, "HSE06-D3(BJ)": -0.43, "rev-vdW-DF2": -0.11, "RPBE": 0.75}, {"member": "NbF₅", "note": "O* + NbF₅ → O–NbF₄* + F*. Nb goes to a bridging O that isn't bonded to that Ti atom. The Nb–O bond is already made at the path's start, and its forming may have a barrier. Its own record lists a doubt.", "r²SCAN+rVV10": -2.04, "HSE06-D3(BJ)": -1.96, "rev-vdW-DF2": -1.54, "RPBE": -0.02, "ωB97M-V": -2.04}, {"member": "SF₄", "note": "O* + SF₄ → O–SF₃* + F*. S goes to a bridging O that isn't bonded to that Ti atom. A path with no barrier was found."}, {"member": "SiF₄", "note": "O* + SiF₄ → O–SiF₃* + F*. Si goes to a bridging O that isn't bonded to that Ti atom. Its own record lists a doubt.", "r²SCAN+rVV10": -0.33, "HSE06-D3(BJ)": -0.29, "rev-vdW-DF2": -0.07, "RPBE": 0.83, "ωB97M-V": -0.31}, {"member": "TiF₄", "note": "No reliable value was found."}], "agreement": {"margin": 0.03, "all methods but RPBE": {"on_each_member's_sign": {"agree": 4, "disagree": 0}, "on_each_pair's_order": {"agree": 4, "disagree": 2}}, "all methods": {"on_each_member's_sign": {"agree": 0, "disagree": 3, "too_close_to_tell": 1}, "on_each_pair's_order": {"agree": 4, "disagree": 2}}, "HSE06-D3(BJ) against r²SCAN+rVV10": {"on_each_member's_sign": {"agree": 4, "disagree": 0}, "on_each_pair's_order": {"agree": 4, "disagree": 1, "too_close_to_tell": 1}, "mean_difference": 0.0675, "mean_absolute_difference_as_percent_of_the_mean_size": 10.4, "mean_absolute_difference_in_changes_between_members_as_percent_of_their_mean_size": 13.1}, "rev-vdW-DF2 against r²SCAN+rVV10": {"on_each_member's_sign": {"agree": 4, "disagree": 0}, "on_each_pair's_order": {"agree": 5, "disagree": 0, "too_close_to_tell": 1}, "mean_difference": 0.325, "mean_absolute_difference_as_percent_of_the_mean_size": 41.0, "mean_absolute_difference_in_changes_between_members_as_percent_of_their_mean_size": 15.2}, "ωB97M-V against r²SCAN+rVV10": {"on_each_member's_sign": {"agree": 3, "disagree": 0}, "on_each_pair's_order": {"agree": 2, "disagree": 0, "too_close_to_tell": 1}, "mean_difference": 0.0367, "mean_absolute_difference_as_percent_of_the_mean_size": 4.0, "mean_absolute_difference_in_changes_between_members_as_percent_of_their_mean_size": 5.3}, "RPBE against r²SCAN+rVV10": {"on_each_member's_sign": {"agree": 0, "disagree": 3, "too_close_to_tell": 1}, "on_each_pair's_order": {"agree": 4, "disagree": 1, "too_close_to_tell": 1}, "mean_difference": 1.42, "mean_absolute_difference_as_percent_of_the_mean_size": 178.5, "mean_absolute_difference_in_changes_between_members_as_percent_of_their_mean_size": 54.2}}}, {"quantity": "the adsorption energy, in eV", "methods_and_checks": ["A model of a step in thermal atomic layer etching. Materials and reagents are varied systematically, so this pair needn't be a known or workable etch. A star marks what is bound to the surface. Each gas is the one written molecule, though some would condense or form dimers, as those of Al and Ga do strongly. Plane-wave PAW DFT on slabs in the DFT code, with no zero-point terms. A learned potential proposed the structures, r²SCAN+rVV10 converged them, and any other method is a single point on those. This sort of step hasn't been checked against measurements on surfaces. RPBE has no dispersion term, so can put a state that dispersion binds, as it does a large adsorbed molecule, far too high. The methods' agreement is therefore also counted without it. A search with twice the effort and another seed led DFT to a highest saddle or a product over 0.1 eV lower in 8 of 28 repeated cases (by up to 1.19 eV), and to another sort of outcome in 3. On bare oxides alone, it found a lower one in 4 of 7. Products in which the halogen has also taken the site of one of the surface's O weren't sought, so the series leave out the few that turned up. "], "members": [{"member": "BF₃", "note": "O* + BF₃ → O–BF₂* + F*. The gas is bound as an adduct, by its B to the surface's O. Its own record lists a doubt.", "r²SCAN+rVV10": -1.14, "HSE06-D3(BJ)": -0.95, "rev-vdW-DF2": -0.8, "RPBE": 0.21, "ωB97M-V": -1.05}, {"member": "COF₂", "note": "O* + COF₂ → O–COF* + F*. The gas is bound as an adduct, by its C to the surface's O. Its own record lists a doubt.", "r²SCAN+rVV10": -1.27, "HSE06-D3(BJ)": -1.22, "rev-vdW-DF2": -0.97, "RPBE": 0.0, "ωB97M-V": -1.28}, {"member": "MoF₆", "note": "O* + MoF₆ → O–MoF₅* + F*. The gap all but closes on the way. Its own record lists a doubt.", "r²SCAN+rVV10": -0.83, "HSE06-D3(BJ)": -0.82, "rev-vdW-DF2": -0.57, "RPBE": 0.34}, {"member": "NbF₅", "note": "O* + NbF₅ → O–NbF₄* + F*. The gas is bound as an adduct, by its Nb to the surface's O. Its own record lists a doubt.", "r²SCAN+rVV10": -2.08, "HSE06-D3(BJ)": -1.96, "rev-vdW-DF2": -1.54, "RPBE": 0.04, "ωB97M-V": -2.04}, {"member": "SF₄", "note": "O* + SF₄ → O–SF₃* + F*. Its own record lists a doubt.", "r²SCAN+rVV10": -0.89, "HSE06-D3(BJ)": -0.77, "rev-vdW-DF2": -0.69, "RPBE": 0.18, "ωB97M-V": -0.88}, {"member": "SiF₄", "note": "O* + SiF₄ → O–SiF₃* + F*. Its own record lists a doubt.", "r²SCAN+rVV10": -0.71, "HSE06-D3(BJ)": -0.66, "rev-vdW-DF2": -0.48, "RPBE": 0.26, "ωB97M-V": -0.69}, {"member": "TiF₄", "note": "O* + TiF₄ → O–TiF₃* + F*. The gas is bound as an adduct, by its Ti to the surface's O. A ligand has all but passed to the surface. Its own record lists a doubt.", "r²SCAN+rVV10": -1.72, "HSE06-D3(BJ)": -1.6, "rev-vdW-DF2": -1.19, "RPBE": 0.27, "ωB97M-V": -1.62}], "agreement": {"margin": 0.03, "all methods but RPBE": {"on_each_member's_sign": {"agree": 7, "disagree": 0}, "on_each_pair's_order": {"agree": 20, "disagree": 1}}, "all methods": {"on_each_member's_sign": {"agree": 0, "disagree": 6, "too_close_to_tell": 1}, "on_each_pair's_order": {"agree": 13, "disagree": 6, "too_close_to_tell": 2}}, "HSE06-D3(BJ) against r²SCAN+rVV10": {"on_each_member's_sign": {"agree": 7, "disagree": 0}, "on_each_pair's_order": {"agree": 20, "disagree": 1}, "mean_difference": 0.0943, "mean_absolute_difference_as_percent_of_the_mean_size": 7.6, "mean_absolute_difference_in_changes_between_members_as_percent_of_their_mean_size": 12.0}, "rev-vdW-DF2 against r²SCAN+rVV10": {"on_each_member's_sign": {"agree": 7, "disagree": 0}, "on_each_pair's_order": {"agree": 21, "disagree": 0}, "mean_difference": 0.343, "mean_absolute_difference_as_percent_of_the_mean_size": 27.8, "mean_absolute_difference_in_changes_between_members_as_percent_of_their_mean_size": 27.1}, "ωB97M-V against r²SCAN+rVV10": {"on_each_member's_sign": {"agree": 6, "disagree": 0}, "on_each_pair's_order": {"agree": 15, "disagree": 0}, "mean_difference": 0.0417, "mean_absolute_difference_as_percent_of_the_mean_size": 3.5, "mean_absolute_difference_in_changes_between_members_as_percent_of_their_mean_size": 8.6}, "RPBE against r²SCAN+rVV10": {"on_each_member's_sign": {"agree": 0, "disagree": 6, "too_close_to_tell": 1}, "on_each_pair's_order": {"agree": 14, "disagree": 5, "too_close_to_tell": 2}, "mean_difference": 1.42, "mean_absolute_difference_as_percent_of_the_mean_size": 115.0, "mean_absolute_difference_in_changes_between_members_as_percent_of_their_mean_size": 87.2}}}, {"quantity": "the reaction energy, in eV", "methods_and_checks": ["A model of a step in thermal atomic layer etching. Materials and reagents are varied systematically, so this pair needn't be a known or workable etch. A star marks what is bound to the surface. Each gas is the one written molecule, though some would condense or form dimers, as those of Al and Ga do strongly. Plane-wave PAW DFT on slabs in the DFT code, with no zero-point terms. A learned potential proposed the structures, r²SCAN+rVV10 converged them, and any other method is a single point on those. This sort of step hasn't been checked against measurements on surfaces. RPBE has no dispersion term, so can put a state that dispersion binds, as it does a large adsorbed molecule, far too high. The methods' agreement is therefore also counted without it. A search with twice the effort and another seed led DFT to a highest saddle or a product over 0.1 eV lower in 8 of 28 repeated cases (by up to 1.19 eV), and to another sort of outcome in 3. On bare oxides alone, it found a lower one in 4 of 7. Products in which the halogen has also taken the site of one of the surface's O weren't sought, so the series leave out the few that turned up. "], "members": [{"member": "BF₃", "note": "O* + BF₃ → O–BF₂* + F*. It's to the lowest product that was found, and not the path's own. Its own record lists a doubt. r²SCAN+rVV10 chose that product, and in RPBE the path's own is lower.", "r²SCAN+rVV10": -1.58, "HSE06-D3(BJ)": -1.46, "rev-vdW-DF2": -1.31, "RPBE": -0.5, "ωB97M-V": -1.63}, {"member": "COF₂", "note": "O* + COF₂ → O–COF* + F*. Its own record lists a doubt.", "r²SCAN+rVV10": -2.5, "HSE06-D3(BJ)": -2.37, "rev-vdW-DF2": -2.2, "RPBE": -1.28, "ωB97M-V": -2.52}, {"member": "MoF₆", "note": "O* + MoF₆ → O–MoF₅* + F*. The gap all but closes on the way. HSE06-D3(BJ) is less sure here. It's to the lowest product that was found, and not the path's own. Its own record lists a doubt.", "r²SCAN+rVV10": -2.12, "HSE06-D3(BJ)": -2.26, "rev-vdW-DF2": -1.76, "RPBE": -0.66}, {"member": "NbF₅", "note": "O* + NbF₅ → O–NbF₄* + F*. It's to the lowest product that was found, and not the path's own. Its own record lists a doubt.", "r²SCAN+rVV10": -2.94, "HSE06-D3(BJ)": -2.89, "rev-vdW-DF2": -2.34, "RPBE": -0.64, "ωB97M-V": -2.93}, {"member": "SF₄", "note": "O* + SF₄ → O–SF₃* + F*. It's to the lowest product that was found, and not the path's own. In that product the ligand is mainly on another metal atom than the reacting one. Its own record lists a doubt.", "r²SCAN+rVV10": -1.78, "HSE06-D3(BJ)": -1.64, "rev-vdW-DF2": -1.52, "RPBE": -0.49, "ωB97M-V": -1.77}, {"member": "SiF₄", "note": "O* + SiF₄ → O–SiF₃* + F*. Its own record lists a doubt.", "r²SCAN+rVV10": -1.62, "HSE06-D3(BJ)": -1.62, "rev-vdW-DF2": -1.32, "RPBE": -0.41, "ωB97M-V": -1.69}, {"member": "TiF₄", "note": "O* + TiF₄ → O–TiF₃* + F*. It's to the lowest product that was found, and not the path's own. Its own record lists a doubt.", "r²SCAN+rVV10": -1.77, "HSE06-D3(BJ)": -1.83, "rev-vdW-DF2": -1.41, "RPBE": -0.42, "ωB97M-V": -1.8}], "agreement": {"margin": 0.03, "all methods but RPBE": {"on_each_member's_sign": {"agree": 7, "disagree": 0}, "on_each_pair's_order": {"agree": 18, "disagree": 1, "too_close_to_tell": 2}}, "all methods": {"on_each_member's_sign": {"agree": 7, "disagree": 0}, "on_each_pair's_order": {"agree": 13, "disagree": 4, "too_close_to_tell": 4}}, "HSE06-D3(BJ) against r²SCAN+rVV10": {"on_each_member's_sign": {"agree": 7, "disagree": 0}, "on_each_pair's_order": {"agree": 19, "disagree": 0, "too_close_to_tell": 2}, "mean_difference": 0.0343, "mean_absolute_difference_as_percent_of_the_mean_size": 4.5, "mean_absolute_difference_in_changes_between_members_as_percent_of_their_mean_size": 21.6}, "rev-vdW-DF2 against r²SCAN+rVV10": {"on_each_member's_sign": {"agree": 7, "disagree": 0}, "on_each_pair's_order": {"agree": 19, "disagree": 0, "too_close_to_tell": 2}, "mean_difference": 0.35, "mean_absolute_difference_as_percent_of_the_mean_size": 17.1, "mean_absolute_difference_in_changes_between_members_as_percent_of_their_mean_size": 20.4}, "ωB97M-V against r²SCAN+rVV10": {"on_each_member's_sign": {"agree": 6, "disagree": 0}, "on_each_pair's_order": {"agree": 14, "disagree": 0, "too_close_to_tell": 1}, "mean_difference": -0.025, "mean_absolute_difference_as_percent_of_the_mean_size": 1.6, "mean_absolute_difference_in_changes_between_members_as_percent_of_their_mean_size": 6.2}, "RPBE against r²SCAN+rVV10": {"on_each_member's_sign": {"agree": 7, "disagree": 0}, "on_each_pair's_order": {"agree": 14, "disagree": 3, "too_close_to_tell": 4}, "mean_difference": 1.42, "mean_absolute_difference_as_percent_of_the_mean_size": 69.3, "mean_absolute_difference_in_changes_between_members_as_percent_of_their_mean_size": 69.3}}}]}